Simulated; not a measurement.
{"series": "Wet etching of SiF₃–N(SiH₃)₂ by H₃PO₄", "what_changes": "the number of explicit waters", "about": "These values are gathered from the members' own records, and the series may have further members that aren't given here. A pair of members is compared in the methods that have both. The methods disagree on it if two put it in opposite orders, each by more than any stated margin, and it's otherwise too close to tell if one is within that margin. Signs are counted likewise. A percentage is null where the mean size is within the margin. Agreement between methods doesn't show that they're right.", "quantities": [{"quantity": "the free-energy barrier at 25 °C, in kJ/mol, as the largest rise from the separate reactants, their complex or an intermediate", "methods_and_checks": ["Each cluster is a free molecule, whose name gives the bond that breaks after a dash, or as atoms 1 and 2 of its SMILES, and one step's rate isn't a film's etch rate. The functionals' values are def2-TZVPD single points by PySCF 2.15.1, in SMD water unless another continuum is named, on B3LYP-D4's structures, which a learned potential proposed, and with B3LYP-D4's vibrations. Any CCSD(T) is Psi4 1.11's DLPNO, with MP2's correction to the basis limit and ωB97M-V's solvation. The separate reactants are the cluster alone, and the etchant with its waters, each at 1 mol/L but for water, which is pure. Every method's barrier is along the path whose top is the lowest found by ωB97M-V, though it may start from a minimum beside that path, and every method's highest free energy is on that same path, which needn't be the lowest by the other methods. These calculations missed their check against measurements. ωB97M-V's barriers are 13 kJ/mol (17%) off on average for molecules in water, and order 49 of 53 clearly different pairs rightly, but its differences are about as far off as the measured ones are large. Against films' etch rates it's 27 kJ/mol (30%) off for Si, Ge and their compounds, and 44 (54%) too low for metals' oxides. It orders only 24 of 35 clear pairs of films rightly, and wrongly makes nitride faster than silica in dilute HF, and Ge slower than Si in H₂O₂."], "members": [{"member": "no further water molecules", "note": "Associative.", "ωB97M-V": 44.2, "PBE0-D3(BJ)": 37.7, "r²SCAN-D4": 34.3, "LC-ωPBE-D3(BJ)": 35.0, "CCSD(T)": 54.0, "ωB97M-V in C-PCM": 44.0}, {"member": "1 further water molecule", "note": "Associative.", "ωB97M-V": 42.6, "PBE0-D3(BJ)": 38.7, "r²SCAN-D4": 32.2, "LC-ωPBE-D3(BJ)": 36.3, "ωB97M-V in C-PCM": 47.1}, {"member": "2 further water molecules", "note": "Associative.", "ωB97M-V": 41.4, "ωB97M-V in C-PCM": 42.7}, {"member": "3 further water molecules", "note": "Associative.", "ωB97M-V": 44.0, "PBE0-D3(BJ)": 37.8, "r²SCAN-D4": 32.6, "LC-ωPBE-D3(BJ)": 36.0, "CCSD(T)": 60.4, "ωB97M-V in C-PCM": 47.8}, {"member": "4 further water molecules", "note": "Associative.", "ωB97M-V": 35.3, "PBE0-D3(BJ)": 30.8, "r²SCAN-D4": 30.3, "LC-ωPBE-D3(BJ)": 30.0, "ωB97M-V in C-PCM": 42.7}, {"member": "6 further water molecules", "note": "Associative.", "ωB97M-V": 36.7, "PBE0-D3(BJ)": 38.3, "r²SCAN-D4": 33.2, "LC-ωPBE-D3(BJ)": 32.4, "ωB97M-V in C-PCM": 50.8}]}, {"quantity": "the path's highest free energy above the separate reactants at 25 °C, in kJ/mol", "methods_and_checks": ["Each cluster is a free molecule, whose name gives the bond that breaks after a dash, or as atoms 1 and 2 of its SMILES, and one step's rate isn't a film's etch rate. The functionals' values are def2-TZVPD single points by PySCF 2.15.1, in SMD water unless another continuum is named, on B3LYP-D4's structures, which a learned potential proposed, and with B3LYP-D4's vibrations. Any CCSD(T) is Psi4 1.11's DLPNO, with MP2's correction to the basis limit and ωB97M-V's solvation. The separate reactants are the cluster alone, and the etchant with its waters, each at 1 mol/L but for water, which is pure. Every method's barrier is along the path whose top is the lowest found by ωB97M-V, though it may start from a minimum beside that path, and every method's highest free energy is on that same path, which needn't be the lowest by the other methods. These calculations missed their check against measurements. ωB97M-V's barriers are 13 kJ/mol (17%) off on average for molecules in water, and order 49 of 53 clearly different pairs rightly, but its differences are about as far off as the measured ones are large. Against films' etch rates it's 27 kJ/mol (30%) off for Si, Ge and their compounds, and 44 (54%) too low for metals' oxides. It orders only 24 of 35 clear pairs of films rightly, and wrongly makes nitride faster than silica in dilute HF, and Ge slower than Si in H₂O₂."], "members": [{"member": "no further water molecules", "ωB97M-V": 44.2, "PBE0-D3(BJ)": 37.7, "r²SCAN-D4": 34.3, "LC-ωPBE-D3(BJ)": 35.0, "CCSD(T)": 54.0, "ωB97M-V in C-PCM": 44.0}, {"member": "1 further water molecule", "ωB97M-V": 42.6, "PBE0-D3(BJ)": 38.7, "r²SCAN-D4": 32.2, "LC-ωPBE-D3(BJ)": 36.3, "ωB97M-V in C-PCM": 47.1}, {"member": "2 further water molecules", "ωB97M-V": 41.4, "ωB97M-V in C-PCM": 42.7}, {"member": "3 further water molecules", "ωB97M-V": 44.0, "PBE0-D3(BJ)": 37.8, "r²SCAN-D4": 32.6, "LC-ωPBE-D3(BJ)": 36.0, "CCSD(T)": 60.4, "ωB97M-V in C-PCM": 47.8}, {"member": "4 further water molecules", "ωB97M-V": 35.3, "PBE0-D3(BJ)": 30.8, "r²SCAN-D4": 24.8, "LC-ωPBE-D3(BJ)": 26.6, "ωB97M-V in C-PCM": 42.7}, {"member": "6 further water molecules", "ωB97M-V": 36.7, "PBE0-D3(BJ)": 38.3, "r²SCAN-D4": 33.2, "LC-ωPBE-D3(BJ)": 32.4, "ωB97M-V in C-PCM": 50.8}]}]}